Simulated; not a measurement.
{"formula": "Ca3P2S8", "space_group": "P-3m1", "property": "orbital make-up of the electronic states", "method": {"name": "r²SCAN, with Löwdin's projections of the states", "program": "our DFT code", "known_error": "In our tests on 61 crystals, our DFT code and VASP agreed within 0.05 eV on a centre and 1 point on a share nine times in ten, but another choice of orbitals often changes a share by 10 to 60% of itself, and typically moves a centre by 0.1 eV, or by 0.3 for an early metal's d and 0.7 for a metal's p."}, "notes": ["Our DFT code projects the states on free atoms' orbitals, made orthogonal by Löwdin's method, and our own script averages over energy, so counts and shares are approximate.", "A shell's centre is the mean energy of the middle 80% of its filled states, over all its element's atoms, and its marks are the means around their 10% and 90% points. Its count includes its share of the bonds, so a formally empty shell has one too.", "Energies are from the valence-band top, and states are counted down to −17 eV. A shell may have gaps between its marks, so its centre is a mean and needn't be a level. Weight in a distant band can pull a mark far out, and the centre too.", "The shares of the highest filled and the lowest empty state are means over any states that are degenerate with them. Those within 0.3 eV can differ, since a flatter band nearby can outweigh that state.", "The empty d shell of Ca is projected on for the shares, and not for the counts.", "The d shell of Ca is wide enough to take in part of the neighbours' states, so its weight in the filled states can be too high.", "The remaining notes are on the crystal's structure and ground state.", "The gap in r²SCAN is typically 20 to 30% too narrow, by our tests."], "caution": "Some of these results are doubtful; see the notes after them.", "structure": {"cell": {"a": 6.496, "c": 7.945}, "sites": [["Ca", "1a", 0, 0, 0], ["Ca", "2d", "1/3", "2/3", 0.3892], ["P", "2d", "1/3", "2/3", 0.7971], ["S", "2d", "1/3", "2/3", 0.0472], ["S", "6i", 0.1672, 0.8328, 0.6949]], "relaxed_in": "r²SCAN", "starting_structure": "a guess, made by putting other elements into another crystal's structure, and relaxing or resizing it with learned potentials"}, "values": {"filled_shells": {"P 3p": {"electrons_per_atom": 2.8, "centre_eV": null, "lower_mark_eV": null, "upper_mark_eV": -4.6}, "S 3p": {"electrons_per_atom": 4.8, "centre_eV": -2.66, "lower_mark_eV": -6.1, "upper_mark_eV": -0.8}}, "shares_within_0.3_eV_of_the_valence_band_top_percent": {"S 3p": 97, "Ca 3d": 1, "the rest": 1}, "shares_within_0.3_eV_of_the_conduction_band_bottom_percent": {"S 3p": 38, "Ca 3d": 10, "P 3p": 3, "the rest": 49}, "shares_of_the_highest_filled_state_percent": {"S 3p": 100}, "shares_of_the_lowest_empty_state_percent": {"S 3p": 43, "Ca 3d": 2, "the rest": 55}}, "ground_state": {"method": "r²SCAN", "program": "our DFT code", "energy_above_hull_meV_per_atom": 125, "magnetic_order": "none"}, "notes_on_the_results": {"notes": ["Part of P 3p lies far down, among the s bands, which pull its lower mark down to −13.2 eV, and can pull its centre too, which comes out at −8.32 eV, so neither is given as a value.", "The rest of the states lies in shells that aren't named, such as most elements' outer s, or in no orbital, as between the atoms. At the conduction-band bottom it is so large that the named shells are a poor description. Most metals' empty p shells aren't projected on, so their neighbours' counts and shares take in part of that weight."]}, "run_times": {"this_property": ["Our DFT code, r²SCAN single point with density of states, 2 runs (13 atoms, 100 k-points, 700-point k-mesh for the density of states): 12 s each on 16 vCPUs (AMD EPYC).", "Of these, the runs added for the analysis of the shells (methods run: r²SCAN) used 3.2 vCPU-minutes.", "Of these, the runs added for the analysis of the band edges (methods run: r²SCAN) used 3.2 vCPU-minutes.", "A calculation may also rest on runs that weren't added for it."]}}